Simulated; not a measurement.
{"material": "F-43m YNiBi(100) on P4/nmm BiOI(001)", "family": "junctions of semiconductors and insulators", "design": {"substrate": "BiOI", "film": "YNiBi", "fit": 1}, "method": "One abrupt interface between two stoichiometric slabs in vacuum, at 0 K, with the film strained to the substrate. Indices are on the axes of each space group's standard setting. Each crystal was relaxed beforehand in r²SCAN+rVV10 in VASP. The learned potential PET-MAD ranked its faces and endings, and with D3 chose the arrangement, and but for magnetic metals and some other magnets set the film's thinning and inner displacements and each slab's far face, which DFT holds as they are. r²SCAN+rVV10 in our DFT code (PAW, 480 eV, dipole correction) relaxed up to 6 Å on each side of the interface, and the same atoms of each slab alone, for up to three pairs of endings. The values are those of the pair with the highest work of separation less the cost of its two cuts, which is the potential's less what the bare slabs gain in DFT. Band edges are those of the unstrained bulk crystals in HSE06, plus any spin–orbit shift, lined up by the atoms' potentials in each slab's middle, and followed to the interface along any field there. The spin–orbit shifts of BiOI and YNiBi are HSE06's own, on that build. They're how far the whole zone's edges move, against the mean potential, when the coupling is turned on.", "check_against_measurements": {"summary": "The valence offsets were compared with published measurements on 103 pairs, whatever face was measured, and the conduction offsets on 40, many of them derived from measured gaps. They were 0.91 and 0.93 eV off (root mean square). Half of the valence offsets were within 0.38 eV, but 19 missed by over 1 eV, and the worst by 3.9 eV. Sorted afterwards, those with a face that is said to be made neutral by a partly filled plane, or with a warning of a field, did no better than predicting no change, and those with a gap of over 6 eV were about 1.2 eV off. The work and the dipole are unchecked. About a fifth of the library was added after this comparison: most of its magnets, ordered alloys and semimetals, every crystal of over 24 atoms, and those with Pr, Nd or a noble gas.", "properties": {"valence offset": {"bar": "missed, with a mean error in a change of 0.92 eV, against a bar of 0.35 and 1.76 for predicting no change", "least_change_taken_as_resolved": "0.95 eV"}, "conduction offset": {"bar": "missed, with a mean error in a change of 0.70 eV, against a bar of 0.35 and 1.42 for predicting no change", "least_change_taken_as_resolved": "0.95 eV"}}}, "known_limit": "Our DFT code often warns that a k-mesh, which is shifted off Γ, lacks the crystal's symmetry. For 107 bulk crystals with that warning, the HSE06 gaps were within 0.1 eV of VASP's. Its effect on the slabs is untested.", "warnings": ["Nothing tests how far the two crystals would react in time, or whether this interface could be grown. Other faces, endings or oxygen contents can give very different values."], "caution": "Some of these results are doubtful; see the notes after them.", "substrate": {"formula": "BiOI", "space_group": "P4/nmm", "lattice_lengths_A": [3.995, 3.995, 9.234], "face": "(001)", "cells_in_the_ending": 1, "outer_planes_before_relaxing": "I, Bi at 1.8 Å", "on_the_relaxed_bare_face": "each element's outermost atom lies at a depth of 0.0 Å for I, 1.9 Å for Bi and 3.1 Å for O", "hse06_gap_eV": 1.89, "r2scan_rvv10_gap_without_spin_orbit_coupling_eV": 1.91, "spin_orbit_coupling_included": true, "bare_ionisation_energy_eV": 6.88, "bare_electron_affinity_eV": 4.99}, "film": {"formula": "YNiBi", "space_group": "F-43m", "lattice_lengths_A": [6.427, 6.427, 6.427], "face": "(100)", "cells_in_the_ending": 2, "outer_planes_before_relaxing": "Ni, Y₂Bi₂ at 1.6 Å", "on_the_relaxed_bare_face": "each element's outermost atom lies at a depth of 0.0 Å for Ni, 1.1 Å for Bi and 1.3 Å for Y", "note": "The lattice lengths are the unstrained crystal's, and the bare levels the strained film's.", "hse06_gap_eV": 0.16, "r2scan_rvv10_gap_without_spin_orbit_coupling_eV": 0.3, "spin_orbit_coupling_included": true, "bare_ionisation_energy_eV": 3.56, "bare_electron_affinity_eV": 3.41}, "fit": "4 cells of YNiBi(100) on 5 of BiOI(001), with [01-1] along [120], in 79.8 Å² and 144 atoms; the film is strained by −1.7% and −1.7% in the plane and +1.1% along its normal", "values": {"valence_offset_eV": null, "conduction_offset_eV": null, "work_of_separation_J_per_m2": 0.7, "shortest_distance_across_A": 2.64, "interface_dipole_eV": null, "alignment": null}, "standard_errors": {"valence_offset_eV": null, "conduction_offset_eV": null, "interface_dipole_eV": null}, "definitions": {"valence_offset_eV": "The film's valence edge less the substrate's.", "conduction_offset_eV": "The film's conduction edge less the substrate's.", "work_of_separation_J_per_m2": "The energy to part the interface into two relaxed slabs, with the film still strained.", "shortest_distance_across_A": "The shortest distance between an atom of the substrate and one of the film.", "interface_dipole_eV": "How far joining raises the film's levels against the substrate's, from where a common vacuum level puts them.", "standard_errors": "Rough allowances for tied endings, a field in a slab, charge in r²SCAN's bands or a semimetal's gap on the k-mesh. They aren't statistical, and leave out the method's own error."}, "search": ["the learned potential PET-MAD, with D3's dispersion, relaxed 32 placings, and has a work of separation of 0.86 J/m² for this one", "BiOI ends, before relaxing and in one cell of its face, in I, Bi at 1.8 Å", "YNiBi(100) is made neutral by a partly filled outer plane, and ends, before relaxing and in 2 cells of its face, in Ni, Y₂Bi₂ at 1.6 Å"], "other_endings": [], "bonding": "shortest distance across 2.64 Å (Ni–I, the film's atom first); contacts within 1.17 times their covalent radii and 0.7 Å of both atoms' shortest: Ni–I 5.0 per nm² at 2.64–2.67 Å, Y–I 1.3 per nm² at 3.34 Å", "structure": {"cell_A": [[3.995, 7.99, 0.0], [-7.99, 3.995, 0.0], [0.0, 0.0, 53.76]], "symbols": "I Bi O O Bi I I Bi O O Bi I I Bi O O Bi I I Bi O O Bi I I Bi O O Bi I I Bi O O Bi I I Bi O O Bi I I Bi O O Bi I I Bi O O Bi I I Bi O O Bi I Ni Y Bi Y Bi Ni Ni Y Bi Y Bi Ni Ni Y Bi Y Bi Ni Ni Y Bi Y Bi Ni Ni Y Bi Y Bi Ni Ni Y Bi Y Bi Ni Ni Y Bi Y Bi Ni Ni Y Bi Y Bi Ni Ni Y Bi Y Bi Ni Ni Y Bi Y Bi Ni Ni Y Bi Y Bi Ni Ni Y Bi Y Bi Ni Ni Y Bi Y Bi Ni Ni Y Bi Y Bi Ni", "substrate_atoms": 60, "positions_from_the_learned_potential_A": [[-2.0, 4.0, 7.09], [-4.0, 5.99, 8.95], [-4.0, 3.99, 10.17], [-2.0, 5.99, 10.17], [-2.0, 3.99, 11.39], [-3.99, 5.99, 13.23], [-2.0, 3.99, 16.33], [-3.99, 5.99, 18.17], [-4.0, 3.98, 19.44], [-2.0, 5.99, 19.43], [-1.99, 4.01, 20.59], [-3.99, 5.98, 22.52], [-2.0, 7.99, 7.09], [-4.0, 9.98, 8.95], [-4.0, 7.99, 10.17], [-2.0, 9.99, 10.17], [-2.0, 7.99, 11.39], [-3.99, 9.99, 13.23], [-2.0, 7.99, 16.33], [-3.99, 9.99, 18.17], [-3.99, 7.99, 19.43], [-2.0, 9.99, 19.46], [-2.01, 7.98, 20.6], [-3.99, 10.12, 22.73], [-5.99, 4.0, 7.09], [-0.0, 1.99, 8.95], [3.99, 7.99, 10.17], [-5.99, 5.99, 10.17], [-5.99, 3.99, 11.39], [0.0, 2.0, 13.23], [-5.99, 3.99, 16.33], [0.0, 2.0, 18.17], [-7.98, 3.99, 19.45], [-5.99, 5.99, 19.44], [-5.98, 4.01, 20.6], [0.09, 2.09, 22.54], [2.0, 4.0, 7.09], [-0.0, 5.99, 8.95], [-0.0, 3.99, 10.17], [2.0, 5.99, 10.17], [-5.99, 7.99, 11.39], [0.0, 5.99, 13.23], [-5.99, 7.99, 16.33], [0.0, 5.99, 18.17], [0.0, 3.99, 19.43], [2.01, 6.01, 19.44], [-5.99, 7.98, 20.59], [-0.08, 5.89, 22.53], [2.0, 7.99, 7.09], [-0.0, 9.98, 8.95], [-0.0, 7.99, 10.17], [-2.0, 2.0, 10.17], [2.0, 7.99, 11.39], [-3.99, 2.0, 13.23], [2.0, 7.99, 16.33], [-3.99, 2.0, 18.17], [-0.01, 7.98, 19.45], [-2.0, 1.98, 19.44], [2.0, 7.99, 20.58], [-0.02, 9.84, 22.74], [-5.02, 8.99, 46.67], [-4.01, 11.0, 45.38], [0.93, 6.02, 45.52], [-6.02, 6.98, 45.38], [-0.98, 1.98, 45.52], [-4.02, 5.99, 43.82], [-0.02, 3.99, 43.82], [-3.02, 7.99, 42.22], [-6.02, 6.99, 42.19], [0.97, 5.99, 42.23], [-2.02, 4.99, 42.19], [-5.02, 8.98, 40.59], [-7.02, 4.99, 40.59], [-4.02, 10.98, 38.97], [0.97, 5.98, 38.97], [-6.02, 6.98, 38.97], [-1.03, 1.99, 38.97], [-4.02, 5.98, 37.35], [-0.03, 3.99, 37.35], [-3.02, 7.98, 35.72], [-6.02, 6.98, 35.72], [0.97, 5.98, 35.72], [-2.03, 4.99, 35.72], [-5.02, 8.98, 34.1], [-7.02, 4.99, 34.1], [-4.02, 10.98, 32.47], [0.97, 5.98, 32.47], [-6.02, 6.98, 32.47], [-1.03, 1.99, 32.47], [-4.02, 5.98, 30.85], [-0.03, 3.99, 30.85], [-3.02, 7.99, 29.23], [-6.01, 6.98, 29.23], [0.97, 5.98, 29.24], [-2.03, 5.0, 29.23], [-5.01, 8.97, 27.61], [-7.02, 4.99, 27.61], [-2.11, 5.03, 25.95], [0.97, 5.94, 26.04], [-5.94, 6.95, 25.96], [-1.03, 2.05, 26.04], [-0.02, 3.99, 24.41], [-3.03, 3.0, 46.67], [-2.01, 5.01, 45.38], [-5.06, 4.02, 45.52], [-0.03, 8.97, 45.38], [-2.98, 7.97, 45.52], [1.97, 7.99, 43.82], [-2.02, 9.98, 43.82], [-1.02, 1.99, 42.22], [-0.02, 8.99, 42.19], [-5.02, 3.99, 42.23], [-4.02, 10.98, 42.19], [-3.02, 2.99, 40.59], [-1.03, 6.98, 40.59], [-2.03, 4.99, 38.97], [-5.02, 3.99, 38.97], [-0.03, 8.98, 38.97], [-3.02, 7.98, 38.97], [1.97, 7.98, 37.35], [-2.03, 9.98, 37.35], [-1.03, 1.99, 35.72], [-0.03, 8.98, 35.72], [-5.02, 3.99, 35.72], [-4.02, 10.98, 35.72], [-3.02, 2.99, 34.1], [-1.03, 6.98, 34.1], [-2.03, 4.99, 32.47], [-5.02, 3.99, 32.47], [-0.03, 8.98, 32.47], [-3.02, 7.98, 32.47], [1.97, 7.98, 30.85], [-2.03, 9.98, 30.85], [-1.03, 2.0, 29.24], [-0.02, 8.98, 29.23], [-5.03, 3.99, 29.23], [-4.03, 10.99, 29.23], [-3.03, 3.0, 27.61], [-1.03, 6.98, 27.61], [-4.1, 11.01, 25.94], [-5.06, 3.96, 26.01], [0.04, 8.96, 25.93], [-2.99, 8.02, 26.01], [-2.01, 9.98, 24.48]], "relaxed_positions_A": [[-2.0, 4.0, 7.09], [-4.0, 5.99, 8.95], [-4.0, 3.99, 10.17], [-2.0, 5.99, 10.17], [-2.0, 3.99, 11.39], [-3.99, 5.99, 13.23], [-2.0, 3.99, 16.33], [-3.99, 5.99, 18.17], [-3.98, 3.98, 19.4], [-2.01, 6.0, 19.41], [-2.0, 4.01, 20.6], [-3.99, 5.99, 22.5], [-2.0, 7.99, 7.09], [-4.0, 9.98, 8.95], [-4.0, 7.99, 10.17], [-2.0, 9.99, 10.17], [-2.0, 7.99, 11.39], [-3.99, 9.99, 13.23], [-2.0, 7.99, 16.33], [-3.99, 9.99, 18.17], [-4.01, 8.0, 19.4], [-2.0, 9.99, 19.41], [-1.99, 7.97, 20.62], [-4.0, 10.11, 22.7], [-5.99, 4.0, 7.09], [-0.0, 1.99, 8.95], [3.99, 7.99, 10.17], [-5.99, 5.99, 10.17], [-5.99, 3.99, 11.39], [0.0, 2.0, 13.23], [-5.99, 3.99, 16.33], [0.0, 2.0, 18.17], [-7.98, 4.0, 19.43], [-5.98, 5.98, 19.41], [-6.0, 4.02, 20.62], [0.12, 2.08, 22.53], [2.0, 4.0, 7.09], [-0.0, 5.99, 8.95], [-0.0, 3.99, 10.17], [2.0, 5.99, 10.17], [-5.99, 7.99, 11.39], [0.0, 5.99, 13.23], [-5.99, 7.99, 16.33], [0.0, 5.99, 18.17], [0.0, 3.99, 19.4], [1.99, 6.01, 19.42], [-5.99, 7.97, 20.6], [-0.12, 5.9, 22.52], [2.0, 7.99, 7.09], [-0.0, 9.98, 8.95], [-0.0, 7.99, 10.17], [-2.0, 2.0, 10.17], [2.0, 7.99, 11.39], [-3.99, 2.0, 13.23], [2.0, 7.99, 16.33], [-3.99, 2.0, 18.17], [-0.01, 7.99, 19.43], [-1.99, 1.98, 19.42], [2.0, 7.99, 20.6], [-0.02, 9.86, 22.71], [-5.02, 8.99, 46.63], [-4.01, 11.01, 45.34], [0.93, 6.02, 45.47], [-6.02, 6.98, 45.34], [-0.98, 1.98, 45.47], [-4.02, 6.0, 43.77], [-0.02, 4.0, 43.77], [-3.02, 7.99, 42.18], [-6.01, 6.99, 42.14], [0.97, 5.99, 42.18], [-2.02, 5.0, 42.14], [-5.02, 8.99, 40.55], [-7.02, 4.99, 40.55], [-4.02, 10.98, 38.93], [0.97, 5.99, 38.93], [-6.02, 6.99, 38.93], [-1.02, 2.0, 38.93], [-4.02, 5.99, 37.3], [-0.03, 3.99, 37.3], [-3.02, 7.99, 35.68], [-6.02, 6.99, 35.68], [0.97, 5.99, 35.68], [-2.02, 4.99, 35.68], [-5.02, 8.99, 34.05], [-7.02, 4.99, 34.05], [-4.02, 10.98, 32.43], [0.97, 5.99, 32.43], [-6.02, 6.99, 32.43], [-1.02, 2.0, 32.43], [-4.02, 5.99, 30.81], [-0.03, 3.99, 30.81], [-3.01, 8.0, 29.19], [-6.0, 6.98, 29.18], [0.97, 5.98, 29.2], [-2.04, 5.0, 29.18], [-5.01, 8.97, 27.57], [-7.02, 5.0, 27.57], [-2.08, 5.03, 25.92], [0.99, 5.96, 25.98], [-5.96, 6.95, 25.92], [-1.04, 2.03, 25.98], [-0.02, 3.99, 24.39], [-3.02, 3.0, 46.63], [-2.01, 5.01, 45.34], [-5.06, 4.02, 45.47], [-0.03, 8.98, 45.34], [-2.98, 7.97, 45.47], [1.97, 7.99, 43.77], [-2.02, 9.99, 43.77], [-1.02, 2.0, 42.18], [-0.02, 8.99, 42.14], [-5.02, 4.0, 42.18], [-4.02, 10.99, 42.14], [-3.02, 2.99, 40.55], [-1.02, 6.99, 40.55], [-2.02, 4.99, 38.93], [-5.02, 3.99, 38.93], [-0.03, 8.99, 38.93], [-3.02, 7.99, 38.93], [1.97, 7.99, 37.3], [-2.02, 9.99, 37.3], [-1.02, 2.0, 35.68], [-0.03, 8.99, 35.68], [-5.02, 3.99, 35.68], [-4.02, 10.98, 35.68], [-3.02, 2.99, 34.05], [-1.02, 6.99, 34.05], [-2.02, 4.99, 32.43], [-5.02, 3.99, 32.43], [-0.03, 8.99, 32.43], [-3.02, 7.99, 32.43], [1.97, 7.99, 30.81], [-2.02, 9.99, 30.81], [-1.02, 2.01, 29.2], [-0.01, 8.98, 29.18], [-5.03, 3.98, 29.19], [-4.03, 10.99, 29.18], [-3.03, 3.01, 27.57], [-1.02, 6.98, 27.57], [-4.07, 11.01, 25.92], [-5.04, 3.98, 25.94], [0.03, 8.96, 25.92], [-2.99, 8.0, 25.94], [-2.02, 9.99, 24.43]], "largest_force_eV_per_A": 0.02}, "notes_on_the_results": {"warnings": ["The slab of BiOI carries a field. The values are less sure for that.", "The slab of YNiBi carries a field. The values are less sure for that.", "YNiBi's bare levels, and so the dipole, are those of its partly filled plane, and may be far from a real surface's. So may the line-up, where the crystals hardly bond.", "Spin–orbit coupling may close or invert YNiBi's gap, so its edges may be out by a few tenths of an eV.", "The comparison with measurements had no search of the whole zone, and took every spin–orbit shift from r²SCAN, so it doesn't test how the edges of BiOI and YNiBi are found here."], "why_null": "Values of valence_offset_eV, conduction_offset_eV, interface_dipole_eV and alignment that aren't known to be sound are left out."}, "run_times": ["structure search with the learned potential PET-MAD and D3 (144 atoms): 202 s on 16 vCPUs (AMD EPYC).", "r²SCAN+rVV10 potentials and edges of a bulk crystal in our DFT code, 2 runs (3 to 6 atoms): 7 to 10 s each on 16 vCPUs (AMD EPYC).", "HSE06 band edges of a bulk crystal in our DFT code, 2 runs (3 to 6 atoms): 9 to 12 s each on 16 vCPUs (AMD EPYC, Intel Xeon).", "r²SCAN+rVV10 relaxation of a slab in our DFT code, 3 runs (60 to 144 atoms): 15 to 635 s each on 16 vCPUs (AMD EPYC).", "r²SCAN+rVV10 single point of a slab in our DFT code (144 atoms): 703 s on 60 vCPUs (Intel Xeon).", "r²SCAN+rVV10 single point of a slab in our DFT code, 2 runs (60 to 84 atoms): 27 to 118 s each on 16 vCPUs (AMD EPYC, Intel Xeon).", "HSE06 band edges of BiOI, at listed points and over the zone, in our DFT code (6 atoms): 17 s on 16 vCPUs (Intel Xeon).", "HSE06 band edges of BiOI over the zone, without and with spin–orbit coupling, each started from r²SCAN, in our DFT code (6 atoms): 41 s on 16 vCPUs (Intel Xeon).", "HSE06 band edges of YNiBi, at listed points and over the zone, in our DFT code (3 atoms): 8 s on 16 vCPUs (Intel Xeon).", "HSE06 band edges of YNiBi over the zone, without and with spin–orbit coupling, each started from r²SCAN, in our DFT code (3 atoms): 41 s on 16 vCPUs (Intel Xeon)."]}